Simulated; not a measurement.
{"series": "Competing phases: rock-salt SrO with 1 M for Sr in 16 formula units, stress-free", "what_changes": "M", "about": "These values are gathered from the members' own records, and the series may have further members that aren't given here. A pair of members is compared in the methods that have both. The methods disagree on it if two put it in opposite orders, each by more than any stated margin, and it's otherwise too close to tell if one is within that margin. Signs are counted likewise. A percentage is null where the mean size is within the margin. Agreement between methods doesn't show that they're right.", "quantities": [{"quantity": "its energy over the compounds into which it could split, in meV per formula unit", "methods_and_checks": ["DFT in VASP at 0 K, in small ordered cells, from structures that the learned potential PET-MAD proposed. Each functional has its own relaxations, but for HSE06, which is on the r²SCAN+rVV10 structures. For such cells it has no check against measurements. A doped cell is one arrangement in one shape of cell, either of which can decide the sign of a change."], "members": [{"member": "Ba", "r²SCAN+rVV10": 15.3, "PBEsol": 13.4, "LDA": 14.8, "HSE06": 15.8}, {"member": "Be", "r²SCAN+rVV10": 128.6, "PBEsol": 117.0, "LDA": 124.8, "HSE06": 120.0}, {"member": "Mg", "r²SCAN+rVV10": 100.0, "PBEsol": 86.8, "LDA": 92.6, "HSE06": 96.0}], "agreement": {"margin": 1.5, "all methods": {"on_each_member's_sign": {"agree": 3, "disagree": 0}, "on_each_pair's_order": {"agree": 3, "disagree": 0}}, "PBEsol against r²SCAN+rVV10": {"on_each_member's_sign": {"agree": 3, "disagree": 0}, "on_each_pair's_order": {"agree": 3, "disagree": 0}, "mean_difference": -8.9, "mean_absolute_difference_as_percent_of_the_mean_size": 10.9, "mean_absolute_difference_in_changes_between_members_as_percent_of_their_mean_size": 10.0}, "LDA against r²SCAN+rVV10": {"on_each_member's_sign": {"agree": 3, "disagree": 0}, "on_each_pair's_order": {"agree": 3, "disagree": 0}, "mean_difference": -3.9, "mean_absolute_difference_as_percent_of_the_mean_size": 4.8, "mean_absolute_difference_in_changes_between_members_as_percent_of_their_mean_size": 6.1}, "HSE06 against r²SCAN+rVV10": {"on_each_member's_sign": {"agree": 3, "disagree": 0}, "on_each_pair's_order": {"agree": 3, "disagree": 0}, "mean_difference": -4.03, "mean_absolute_difference_as_percent_of_the_mean_size": 5.4, "mean_absolute_difference_in_changes_between_members_as_percent_of_their_mean_size": 8.0}}}]}